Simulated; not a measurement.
{"formula": "Ba3Lu2OsO9", "space_group": "P-3m1", "property": "magnetic ground state among collinear orders", "method": {"name": "r²SCAN", "program": "dft", "known_error": "On oxides and halides that come out as metals without a U in our tests, it told rightly whether a magnet has a net moment or is an antiferromagnet in 25 of 44, and gave moments to 32 of 38 that have no magnetic order. Its competing phases and elements may have used any of our builds. Put on one zero, their energies agreed within 0.13 meV per atom in nine of ten, but about one magnetic run in fifty ended in another state."}, "notes": ["The moments are spins alone, and a site's is that within a sphere whose radius is about 0.4 of its atom's shortest bond. That holds only a third to three quarters of a 4d or 5d ion's spin.", "A label such as O2 counts that element's sites, in the structure's order.", "The values with spin–orbit coupling rest on a further run, with no atom moved and the spins started along c. All the others leave it out.", "The polarisation is averaged over about 0.1 eV.", "Without a U, r²SCAN can turn an insulating oxide or halide with moments into a metal.", "The magnetic orders were compared without spin–orbit coupling, which is strong on Os, and can change which is lowest.", "r²SCAN can give a metal moments that are too large, or that the real one lacks, and can choose the wrong order."], "caution": "Some of these results are doubtful; see the notes after them.", "values": {"magnetic_order": "ferromagnetic", "kind_of_order_is_decided_in_this_method": false, "net_moment_μB_per_formula_unit": 2.0, "magnetisation_T": 0.1, "site_moments_μB": {"Os": 0.9, "O2": 0.07}, "spin_polarisation_at_fermi_level_percent": 100, "whole_band_gap_of_the_insulating_spin_eV": 1.42, "with_spin_orbit": {"sizes_of_spin_moments_μB": {"Os": 0.84}, "net_spin_moment_μB_per_formula_unit": 1.91}, "without_it_on_the_same_k_points": {"sizes_of_spin_moments_μB": {"Os": 0.89}, "net_spin_moment_μB_per_formula_unit": 2.0}, "list_of_orders": [{"order": "parallel spins", "energy_meV_per_magnetic_atom": 0}, {"order": "spins opposed in none of the Os–Os pairs at 5.95 Å and all at 7.27 Å", "energy_meV_per_magnetic_atom": 2.1}, {"order": "spins opposed in 1/3 of the Os–Os pairs at 5.95 Å and none at 7.27 Å", "energy_meV_per_magnetic_atom": 16.0}, {"order": "spins opposed in 2/3 of the Os–Os pairs at 5.95 Å and none at 7.27 Å", "energy_meV_per_magnetic_atom": 23}]}, "structure": {"cell": {"a": 5.948, "c": 7.269}, "sites": [["Ba", "1a", 0, 0, 0], ["Ba", "2d", "1/3", "2/3", 0.3192], ["Lu", "2d", "1/3", "2/3", 0.8315], ["Os", "1b", 0, 0, 0.5], ["O", "3e", 0.5, 0, 0], ["O", "6i", 0.154, 0.846, 0.6506]], "relaxed_in": "r²SCAN", "starting_structure": "a guess, made by putting other elements into another crystal's structure, and relaxing or resizing it with learned potentials"}, "ground_state": {"method": "r²SCAN", "program": "dft", "energy_above_hull_meV_per_atom": 0}, "notes_on_the_results": {"notes": ["By their coarse meshes of k-points, the list's energies can be several meV off.", "The magnetic order is undecided, since the lowest states are too close to rank with confidence. One of them has opposed spins and no net moment, and the values are for another.", "This is the lowest state found from eight collinear starts. The list's distances and energies, per Os, are from rougher runs with fewer k-points, on the structure relaxed from parallel spins. With the full k-points, and relaxed only where that promised a gain, the best other state lies 1.9 meV per Os higher. The list leaves out further states, from +27 up.", "The Os ions lie on a symmetry axis and, by a rough count from the net moment, may have their d level partly filled. Uniform strains that split it led to no clearly lower state, but no run started from a Jahn–Teller distortion that alternates from ion to ion. So r²SCAN could have missed a gap that needs such a distortion, or an order of the orbitals or charges.", "The ground state's Fermi level lies about 0.2 eV below a gap of about 0.5 eV, with 1 hole between them for every 15 atoms. It is a half-metal, with its gap in the minority spin.", "Spin–orbit coupling takes the ground state's density of states at the Fermi level from 0.40 to 0.26 per eV per atom."]}}